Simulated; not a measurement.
{"property": "energy of slip along a plane", "host": "ZnSe", "host_structure": "zinc-blende", "slip": "slip by 1/2[1 -1 0] on (1 1 1), in the shuffle set", "condition": "10×10²⁰ free holes per cm³", "series": ["The slip by 1/2[1 -1 0] on (1 1 1), in the shuffle set in zinc-blende ZnSe, by free carriers"], "definition": "It's the generalised stacking-fault energy: the excess over the perfect crystal, for each unit of area, as the crystal above a plane slips on that below. Its highest value is the unstable fault energy, and isn't a dislocation's Peierls barrier. On the straight path the atoms and the cell relax only along the normal. Its second half mirrors its first. On the free path they also relax sideways, at right angles to the vector. No atom relaxes along the vector, and the plane keeps its smallest cell, so a lower route may exist. The carriers have a uniform background of opposite charge in place of dopants, in the neutral crystal's lattice. The smearing weakens their binding, and a deep level can draw only on the carriers of this short cell.", "method": "r²SCAN, with plane waves and PAW, in a leaning periodic cell of 14 atoms with no vacuum, and one slip plane in its 23 Å. The learned potential PET-MAD mapped 165 shifts, up to 1.4 Å to either side of the straight path, in the unstrained neutral crystal. Its lowest route gave the free path's starts. The plane waves faded out smoothly about a cutoff of 450 eV, with Gaussian smearing of 0.1 eV, and energies are taken to zero width. It was relaxed on 9×9×1 k-points, and its energy is on 20×20×2. The DFT code's search for lower electronic states ran on each final structure, and included magnetic ones. HSE06, PBEsol and LDA repeated the highest points as single points on r²SCAN's structures, at 300, 300 and 300 eV. The structures were scaled by 0.994 for PBEsol and 0.983 for LDA, which brings the pure host to that functional's own volume. HSE06 took the coarser mesh, and its energies add r²SCAN's change from that to the finer one. There is no spin–orbit coupling, and no vibration or temperature. Neighbours are listed out to 2.99 Å, or to 1.22 times the nearest one's distance if that is more.", "known_errors": "The energy of slip hasn't been checked against measurements. Cells half as long again moved six curves' tops by 0.3% on average. A search on a wider grid, with about four times the points, found no lower unbroken path for any of 20 curves drawn at random. The effect of strain or of carriers hasn't been checked against measurements.", "geometry_r2SCAN": {"vector_in_the_printed_cells_ang": [2.003, -3.47, 0.0], "its_length_ang": 4.007, "gap_between_the_atomic_planes_ang": 2.454}, "straight_path": {"highest_energy_mJ_per_m2": {"r2SCAN": 821, "HSE06": 793, "PBEsol": 777, "LDA": 833}, "agreement": "The methods agree on the sign. They span 56, or 7% of their mean size.", "its_share_of_the_vector": 0.5, "steepest_slope_r2SCAN_GPa": 6.97, "curve_r2SCAN": {"share_of_the_vector": [0.071, 0.143, 0.214, 0.286, 0.357, 0.429, 0.5], "energy_mJ_per_m2": [26.0, 102, 230, 405, 601, 762, 821], "restoring_stress_GPa": [1.76, 3.56, 5.36, 6.74, 6.64, 4.01, 0.0], "expansion_along_the_normal_ang": [0.01, 0.0, -0.02, -0.04, -0.02, 0.04, 0.06], "shortest_distance_across_the_plane_ang": ["Zn–Se 2.46", "Zn–Se 2.48", "Zn–Se 2.53", "Zn–Se 2.61", "Zn–Se 2.75", "Zn–Se 2.97", "Zn–Se 3.17"]}, "at_the_highest_point_r2SCAN": {"on_the_coarser_mesh_mJ_per_m2": 833, "nearest_inequivalent_atoms": [{"element": "Zn", "height_ang": -4.52, "neighbours_ang": "3 Se at 2.444, 1 Se at 2.487", "bader_charge_e": 0.84}, {"element": "Se", "height_ang": -2.03, "neighbours_ang": "3 Zn at 2.450, 1 Zn at 2.487", "bader_charge_e": -0.77}, {"element": "Zn", "height_ang": -1.23, "neighbours_ang": "3 Se at 2.450", "bader_charge_e": 0.89}, {"element": "Se", "height_ang": 1.23, "neighbours_ang": "3 Zn at 2.475", "bader_charge_e": -0.84}, {"element": "Zn", "height_ang": 2.11, "neighbours_ang": "1 Se at 2.452, 3 Se at 2.475", "bader_charge_e": 0.83}, {"element": "Se", "height_ang": 4.56, "neighbours_ang": "4 Zn at 2.453", "bader_charge_e": -0.78}], "cell_ang": [[4.007, 0.0, 0.0], [2.003, 3.47, 0.0], [-1.002, -0.578, 22.962]], "atoms_ang": ["Se 0.000 0.000 1.200", "Zn 2.003 1.157 2.007", "Se 2.003 1.157 4.474", "Zn 4.007 2.313 5.263", "Se 4.007 2.313 7.751", "Zn 0.000 0.000 8.556", "Se 3.005 1.735 11.015", "Zn 5.009 2.892 11.894", "Se 5.009 2.892 14.346", "Zn 1.002 0.578 15.161", "Se 1.002 0.578 17.613", "Zn 3.005 1.735 18.436", "Se 3.005 1.735 20.886", "Zn 5.009 2.892 21.707"]}}, "free_path": {"highest_energy_mJ_per_m2": {"r2SCAN": 732, "HSE06": 716, "PBEsol": 696, "LDA": 744}, "agreement": "The methods agree on the sign. They span 48, or 7% of their mean size.", "its_share_of_the_vector": 0.5, "curve_r2SCAN": {"share_of_the_vector": [0.071, 0.143, 0.214, 0.286, 0.357, 0.429, 0.5, 0.571, 0.643, 0.714, 0.786, 0.857, 0.929], "energy_mJ_per_m2": [26.0, 101, 224, 385, 556, 686, 732, 686, 556, 385, 224, 101, 26.0], "restoring_stress_GPa": [1.74, 3.48, 5.04, 6.01, 5.55, 3.16, 0.0, -3.16, -5.55, -6.01, -5.04, -3.48, -1.74], "expansion_along_the_normal_ang": [0.01, 0.0, -0.03, -0.05, -0.07, -0.06, -0.06, -0.06, -0.07, -0.05, -0.03, 0.0, 0.01], "move_to_the_side_ang": [-0.02, -0.07, -0.14, -0.24, -0.38, -0.55, -0.65, -0.55, -0.38, -0.24, -0.14, -0.07, -0.02], "shortest_distance_across_the_plane_ang": ["Zn–Se 2.46", "Zn–Se 2.48", "Zn–Se 2.53", "Zn–Se 2.60", "Zn–Se 2.73", "Zn–Se 2.93", "Zn–Se 3.14", "Zn–Se 2.93", "Zn–Se 2.73", "Zn–Se 2.60", "Zn–Se 2.53", "Zn–Se 2.48", "Zn–Se 2.46"]}, "at_the_highest_point_r2SCAN": {"on_the_coarser_mesh_mJ_per_m2": 741, "nearest_inequivalent_atoms": [{"element": "Zn", "height_ang": -4.44, "neighbours_ang": "2 Se at 2.444, 1 Se at 2.449, 1 Se at 2.482", "bader_charge_e": 0.84}, {"element": "Se", "height_ang": -1.96, "neighbours_ang": "1 Zn at 2.417, 2 Zn at 2.456, 1 Zn at 2.482", "bader_charge_e": -0.78}, {"element": "Zn", "height_ang": -1.17, "neighbours_ang": "1 Se at 2.417, 2 Se at 2.456", "bader_charge_e": 0.89}, {"element": "Se", "height_ang": 1.17, "neighbours_ang": "1 Zn at 2.454, 2 Zn at 2.496", "bader_charge_e": -0.86}, {"element": "Zn", "height_ang": 2.07, "neighbours_ang": "2 Se at 2.453, 2 Se at 2.496", "bader_charge_e": 0.84}, {"element": "Se", "height_ang": 4.52, "neighbours_ang": "4 Zn at 2.452", "bader_charge_e": -0.78}], "cell_ang": [[4.007, 0.0, 0.0], [2.003, 3.47, 0.0], [-1.566, -0.904, 22.846]], "atoms_ang": ["Se 0.055 0.032 1.266", "Zn 2.058 1.188 2.077", "Se 2.063 1.191 4.541", "Zn 4.069 2.349 5.335", "Se 4.012 2.317 7.816", "Zn -0.018 -0.011 8.601", "Se 2.469 1.425 10.944", "Zn 4.447 2.567 11.843", "Se 4.504 2.600 14.293", "Zn 0.497 0.287 15.110", "Se 0.496 0.286 17.562", "Zn 2.499 1.443 18.386", "Se 2.498 1.442 20.836", "Zn 4.501 2.599 21.658"]}}, "perfect_crystal_r2SCAN": {"space_group": "F-43m (216)", "unstrained_cell_to_which_the_indices_refer": {"a_ang": 5.667, "b_ang": 5.667, "c_ang": 5.667, "alpha": 90.0, "beta": 90.0, "gamma": 90.0}, "bulk_modulus_at_fixed_shape_and_sites_GPa": 65, "unstrained_gap_eV": 1.88, "atoms": [{"element": "Se", "neighbours_ang": "4 Zn at 2.454", "bader_charge_e": -0.8}, {"element": "Zn", "neighbours_ang": "4 Se at 2.454", "bader_charge_e": 0.85}]}, "run_times": ["r²SCAN relaxation of the perfect crystal, in the DFT code (2 atoms): 9 s on 8 vCPUs (AMD EPYC).", "a search of paths of slip on the learned potential PET-MAD (8 atoms): 24 s on 16 vCPUs (Intel Xeon).", "r²SCAN single points of the perfect crystal, in the DFT code (14 atoms): 139 s on 8 vCPUs (Intel Xeon).", "r²SCAN relaxations and single points along a slip, in the DFT code, 3 runs (14 atoms): 227 to 2,317 s each on 16 vCPUs (AMD EPYC, Intel Xeon 6975P-C).", "HSE06 single points on r²SCAN's structures, in the DFT code (14 atoms): 446 s on 16 vCPUs (AMD EPYC 9755).", "PBEsol search for the perfect crystal's volume, in the DFT code (2 atoms): 4 s on 8 vCPUs (AMD EPYC).", "PBEsol single points on r²SCAN's structures, in the DFT code (14 atoms): 157 s on 16 vCPUs (Intel Xeon 6975P-C).", "LDA search for the perfect crystal's volume, in the DFT code (2 atoms): 4 s on 8 vCPUs (AMD EPYC).", "LDA single points on r²SCAN's structures, in the DFT code (14 atoms): 131 s on 16 vCPUs (AMD EPYC 9755)."]}